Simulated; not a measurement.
{"formula": "Rb4PdAs2S8", "space_group": "P-1", "property": "effective masses", "method": {"name": "r²SCAN+rVV10 without spin–orbit coupling or phonons, as the bare bands' conductivity masses, averaged over each edge's carriers at 300 K", "program": "The DFT code and BoltzTraP2 26.3.1", "known_error": "We have no test on bands as narrow as its holes', whose masses depend strongly on the functional, and whose real carriers often hop as small polarons, while in our tests the electrons' masses of 12 semiconductors were 8% off HSE06's."}, "notes": ["A carrier's mass is the harmonic mean over directions.", "The distance to the next band is the least at one k-point, among the states within 0.1 eV of the edge.", "Coordinates of k are in the reciprocal axes of the conventional cell.", "The remaining notes are on the crystal's structure and ground state.", "The gap in r²SCAN+rVV10 is typically 20 to 30% too narrow, by our tests."], "values": {"electron_mass_mₑ": 2.2, "electron_masses_by_direction_mₑ": {"at 11° from the normal to the bc plane": 1.0, "at 11° from c": 3.7, "at 4° from the normal to the ac plane": 8.4}, "electron_density_of_states_mass_mₑ": 2.5, "effective_density_of_conduction_states_at_300_K_per_cm3": 9.9e+19, "conduction_bottom_at": "zone-boundary point k = (0.5, 0, 0)", "distance_to_the_next_conduction_band_eV": 0.4, "hole_mass_mₑ": 4.5, "hole_masses_by_direction_mₑ": {"at 6° from b": 2.3, "at 5° from the normal to the ab plane": 6.3, "at 9° from a": 14}, "hole_density_of_states_mass_mₑ": 6.5, "effective_density_of_valence_states_at_300_K_per_cm3": 4.2e+20, "valence_top_at": "Γ", "distance_to_the_next_valence_band_eV": 0.0}, "structure": {"cell": {"a": 6.644, "b": 7.07, "c": 9.283, "alpha": 88, "beta": 78.1, "gamma": 83.79}, "sites": [["Rb", "2i", 0.2665, 0.7804, 0.5077], ["Rb", "2i", 0.3047, 0.3216, 0.1287], ["Pd", "1a", 0, 0, 0], ["As", "2i", 0.1619, 0.2752, 0.7329], ["S", "2i", 0.1507, 0.8112, 0.1712], ["S", "2i", 0.2305, 0.2671, 0.4972], ["S", "2i", 0.2147, 0.5386, 0.8155], ["S", "2i", 0.3171, 0.0305, 0.8377]], "relaxed_in": "r²SCAN+rVV10", "starting_structure": "a guess, made by putting other elements into another crystal's structure, and relaxing or resizing it with learned potentials"}, "ground_state": {"method": "r²SCAN+rVV10", "program": "dft", "energy_above_hull_meV_per_atom": 0, "magnetic_order": "none"}, "run_times": {"this_property": ["r²SCAN+rVV10 single point with band energies, 5 runs (15 atoms, 24 k-points): from 11 s (bands at 213 k-points) to 29 s (bands at 289 k-points) on 16 vCPUs, summing to 91 s.", "r²SCAN+rVV10 single point with band energies (15 atoms, 24 k-points, bands at 1 k-point): 9 s on 4 vCPUs (Intel Xeon).", "BoltzTraP2, band interpolation and Boltzmann transport (15 atoms, 5 bands, 537 irreducible k-points): 8 s on 4 vCPUs (Intel Xeon).", "Together these used 25 vCPU-minutes."]}}